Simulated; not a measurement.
{"property": "segregation of a dopant, solute or vacancy to a planar fault", "host": "ZnSe", "host_structure": "zinc-blende", "fault": "coherent twin boundary on (1 1 1)", "guest": "Hg on a site of Zn, neutral", "series": ["Guests on sites of Zn at the coherent twin boundary on (1 1 1) in zinc-blende ZnSe"], "definition": "A segregation energy is that of the cell with the guest at a site, less that with it at the reference, 7.8 Å from the fault's middle. A negative one means that the fault binds the guest. The twin is a rotated one, which keeps the crystal's polarity. The record is for this charge alone, which needn't be the stable one.", "method": "r²SCAN, with plane waves and PAW, in a fixed periodic cell of 240 sites, in which the faults lie 16 Å apart and the guest 13.9 Å from its images. The learned potential PET-MAD, which knows no charge, relaxed 20 starts, with the guest or its neighbours pushed off each site. r²SCAN relaxed every atom, from each ideal site, shaken and without symmetry. The plane waves faded out smoothly about a cutoff of 450 eV, with Gaussian smearing of 0.01 eV, and energies are taken to zero width. The k-mesh was 2×2×1, shifted off Γ. The DFT code's search for lower electronic states ran on each final structure, and included magnetic ones. HSE06 and PBEsol repeated the main sites as single points on r²SCAN's structures, at 330 and 330 eV. The structures were scaled by 0.994 for PBEsol, which brings the pure host to that functional's own volume. There is no spin–orbit coupling, and no vibration or temperature. Neighbours are listed out to 2.99 Å, or to 1.22 times the nearest one's distance if that is more.", "known_errors": "No segregation energy has been checked against a measurement. Wider or longer cells moved ten guests' energies by 0.003 eV (3%) on average, and at most by 0.019. A search with about three times the starts, and harder shakes, changed one of 32 cases drawn at random by over 0.01 eV: an interstitial H, by 0.08. None of those guests had a lone pair.", "segregation_energy_on_the_site_nearest_the_fault's_middle_eV": {"r2SCAN": -0.014, "HSE06": -0.011, "PBEsol": -0.013}, "agreement": "The methods agree on the sign. They span 0.003, or 24% of their mean size.", "sites": [{"height_ang": -1.23, "segregation_energy_eV": {"r2SCAN": -0.014, "HSE06": -0.011, "PBEsol": -0.013}, "r2SCAN": {"without_the_guest": {"stacking": "hexagonal", "neighbours_ang": "4 Se at 2.456", "bader_charge_e": 0.84}, "neighbours_ang": "4 Se at 2.634", "move_off_the_site_ang": 0.01, "bader_charge_e": 0.43, "gap_on_a_mesh_that_misses_the_band_edges_eV": 2.49}}, {"height_ang": 2.05, "segregation_energy_eV": {"r2SCAN": 0.002, "HSE06": 0.004, "PBEsol": 0.003}, "r2SCAN": {"without_the_guest": {"stacking": "cubic", "neighbours_ang": "4 Se at 2.454", "bader_charge_e": 0.84}, "neighbours_ang": "1 Se at 2.625, 3 Se at 2.635", "move_off_the_site_ang": 0.02, "bader_charge_e": 0.43, "gap_on_a_mesh_that_misses_the_band_edges_eV": 2.49}}, {"height_ang": -4.51, "segregation_energy_eV": {"r2SCAN": 0.002}, "r2SCAN": {"without_the_guest": {"stacking": "cubic", "neighbours_ang": "4 Se at 2.454", "bader_charge_e": 0.84}, "neighbours_ang": "3 Se at 2.630, 1 Se at 2.634", "move_off_the_site_ang": 0.01, "bader_charge_e": 0.43, "gap_on_a_mesh_that_misses_the_band_edges_eV": 2.49}}, {"height_ang": 5.32, "segregation_energy_eV": {"r2SCAN": 0.0}, "r2SCAN": {"without_the_guest": {"stacking": "cubic", "neighbours_ang": "4 Se at 2.454", "bader_charge_e": 0.84}, "neighbours_ang": "4 Se at 2.631", "move_off_the_site_ang": 0.0, "bader_charge_e": 0.42, "gap_on_a_mesh_that_misses_the_band_edges_eV": 2.49}}, {"height_ang": -7.78, "role": "the reference", "stands_at_eV": 0.0, "r2SCAN": {"without_the_guest": {"stacking": "cubic", "neighbours_ang": "4 Se at 2.454", "bader_charge_e": 0.84}, "neighbours_ang": "4 Se at 2.632", "move_off_the_site_ang": 0.0, "bader_charge_e": 0.42, "gap_on_a_mesh_that_misses_the_band_edges_eV": 2.49}}], "change_in_the_fault's_energy_for_each_percent_of_those_sites_mJ_per_m2": {"about": "It's an estimate for dilute guests spread at random, with no segregation. One part sums the energies on the 3 atomic planes of Zn nearest the fault, and is uncertain by about 0.2, from the reference alone. The other is from the fault's own stress, as each per cent changes the lattice by +0.087%, taken as alike along all axes.", "r2SCAN": 0.0, "its_parts": {"from_the_sites": -0.1, "from_the_lattice": 0.1}}, "relaxation_volume_at_the_reference_from_the_cell's_pressure_r2SCAN_ang3": 11.9, "clean_fault_r2SCAN": {"energy_mJ_per_m2": 9.2, "expansion_along_the_normal_ang": 0.012, "volume_for_each_site_ang3": 22.76}, "perfect_crystal_r2SCAN": {"space_group": "F-43m (216)", "unstrained_cell_to_which_the_indices_refer": {"a_ang": 5.667, "b_ang": 5.667, "c_ang": 5.667, "alpha": 90.0, "beta": 90.0, "gamma": 90.0}, "bulk_modulus_at_fixed_shape_and_sites_GPa": 65, "unstrained_gap_eV": 1.88}, "structures_r2SCAN": {"about": "The atoms are those nearest the guest, in Å from it, with z along the fault's normal.", "cell_ang": [[12.021, -6.94, 0.0], [0.0, 13.88, 0.0], [0.0, 0.0, 32.739]], "at_a_height_of_-1.23_ang": ["Hg 0.000 0.000 0.000", "Se 2.146 1.239 -0.893", "Se -0.001 -0.001 2.634", "Se -0.001 -2.478 -0.893", "Se -2.147 1.238 -0.893", "Zn 2.028 3.507 -0.004", "Zn 4.051 0.002 -0.004", "Zn 2.022 -3.511 -0.004", "Zn -2.029 3.507 -0.003", "Zn -2.024 -3.511 -0.003", "Zn -4.053 0.002 -0.004", "Zn 2.030 1.172 3.315", "Zn -2.032 1.172 3.315", "Zn 0.000 -2.346 3.315", "Zn 2.025 1.169 -3.331", "Zn -0.001 -2.340 -3.330", "Zn -2.027 1.169 -3.330"], "at_the_reference": ["Hg 0.000 0.000 0.000", "Se 0.000 0.000 2.632", "Se 2.146 1.239 -0.886", "Se 0.000 -2.478 -0.886", "Se -2.146 1.239 -0.886", "Zn 2.026 3.509 -0.002", "Zn -2.026 -3.508 -0.002", "Zn 2.026 -3.508 -0.002", "Zn -4.051 0.000 -0.002", "Zn -2.025 3.509 -0.002", "Zn 4.052 0.000 -0.002", "Zn -2.030 -1.172 3.309", "Zn 2.031 -1.172 3.309", "Zn 0.000 2.345 3.309", "Zn 2.026 1.170 -3.323", "Zn 0.000 -2.340 -3.323", "Zn -2.026 1.170 -3.323"]}, "run_times": ["r²SCAN relaxation of the perfect crystal, in the DFT code (2 atoms): 9 s on 8 vCPUs (AMD EPYC).", "r²SCAN relaxation of a fault, with single points of it and of the perfect crystal, in the DFT code (20 atoms): 309 s on 16 vCPUs (Intel Xeon).", "a search of a guest's sites and forms on the learned potential PET-MAD (240 atoms): 96 s on 16 vCPUs (Intel Xeon).", "r²SCAN runs of the wide cell without a guest, in the DFT code, 2 runs (240 atoms): 252 to 770 s each on 16 vCPUs (Intel Xeon).", "r²SCAN relaxation and single point of a guest at one site, in the DFT code, 5 runs (240 atoms): 1,037 to 3,829 s each on 16 vCPUs (AMD EPYC, Intel Xeon).", "HSE06 single points on r²SCAN's structures, in the DFT code (240 atoms): 115 s on one H100.", "PBEsol search for the perfect crystal's volume, in the DFT code (2 atoms): 4 s on 8 vCPUs (AMD EPYC).", "PBEsol single points on r²SCAN's structures, in the DFT code, 3 runs (240 atoms): 440 to 687 s each on 16 vCPUs (AMD EPYC 9755, Intel Xeon Platinum 8488C)."]}